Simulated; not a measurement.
{"property": "nucleation of a metal on a surface: a small cluster, flat against heaped", "metal": "Sn", "atoms": 2, "substrate": "bare RuO₂(110)", "series": ["Sn clusters on bare RuO₂(110), by the number of atoms", "Clusters of 2 atoms on bare RuO₂(110), by the metal", "Clusters of 2 Sn atoms, by the substrate"], "slab": "The slab was cut from the bulk crystal, with 3 trilayers. The lowest is held at the bulk's places. Its cell has 108 atoms. This slab's lowest state is magnetic in r²SCAN+rVV10, and more weakly so in RPBE, which wasn't checked against a measurement.", "method": "Plane-wave PAW DFT, with a dipole correction, a 3×3 k-mesh and 0.15 eV of Gaussian smearing, from which the energies are extrapolated to none. PBEsol (cutoff 510 eV) chose the structures. r²SCAN+rVV10 (570 eV) and RPBE (510 eV) relaxed those again wherever they give a value, with no wider search. All are on r²SCAN+rVV10's lattice. In the DFT code each final energy had a search for lower electronic states with collinear spins, which doesn't try every magnetic order. There is no spin–orbit, zero-point or thermal term, and no vibrations were calculated. The free atom is in each method's lowest state, which needn't be the real atom's.", "search": "The learned potentials PET-MAD-S v1.6.0 and PET-OMat-S v1.0.0 (with D3) and a third one relaxed 350 random, grown and altered starts, and any that split or came within 4.3 Å of its periodic image was dropped. PBEsol at 450 eV on a 2×2 k-mesh shifted off Γ began to relax 12 of their low structures, and went on with 3, of which 3 had the full settings. A potential also chose some of the relaxations' steps, but every structure here ends on DFT's own forces (at most 0.06 eV/Å, or 0.08 in the other relaxed methods).", "definitions": "A cluster is heaped if an atom sits on top of others, or stands over 1.2 Å above one and clearly further from the slab, so an upright one counts. Any other is called flat, and can be tilted, puckered or even three-dimensional. Either may be a saddle. One under which a bond of the slab has parted counts apart, as reacted. Reactions, alloying and defects weren't searched for. But for their difference, the energies are of the lower of flat and heaped, and a positive binding is a gain.", "known_errors": "This method missed our own marks against measurements. In r²SCAN+rVV10, dimers' binding on metals had a median error of 47% (0.09 eV; always guessing the measured median gives 34%), too strong in 6 of 14, with the right sign in 10 of 11 changes over 0.1 eV. Lone atoms' binding, nearly all on metals, had a median error of 26% (0.53 eV; always guessing the measured median gives 15%), too strong in 21 of 26, with the right sign in 48 of 62 changes over 0.1 eV. Whether the flat cluster of six is the lower gave the observed wetting in 50 of 59 pairs, and wrongly said 'wets' in 9 and 'does not wet' in 0, while guessing that metals alone are wetted gets 50. No nitride, silica or passivated face was among these. A search of twice the effort from another seed, on 25 random pairs of this sort, ended over 0.1 eV lower for 8 of 129 structures and as much higher for 1 (by at most 1.2 eV, or 11% of that one's binding against free atoms). It found 6 forms that the first hadn't, and missed 3. With a denser mesh (and a metal one layer thicker) or a wider sheet, the binding per atom of 12 clusters of four against free atoms moved by at most 0.09 eV (2%). Heaped less flat moved by at most 0.11 eV (10% of its mean size), but for one case whose new search missed the lowest heap, by 2.0 eV.", "doubts": ["Some of these results are doubtful; see the notes after them."], "energies_eV": {"heaped less flat, for the whole cluster (positive if flat is lower)": {"PBEsol": 3.14}, "binding per atom, against lone adatoms": {"PBEsol": 0.02}, "binding of the last atom, against a lone adatom": {"PBEsol": 0.03}, "binding per atom, against free atoms": {"PBEsol": 4.08}}, "changes_of_form": ["In r²SCAN+rVV10 the flat cluster fell apart.", "In RPBE the flat cluster fell apart."], "structures_in_PBEsol": {"surface_cell_ang": [[11.25, 0.0], [-4.16, 10.45]], "flat": {"shape": "a line", "raised_atoms": 0, "distances_between_neighbours_ang": [3.67], "each_atom's_nearest_in_the_slab_ang": ["O 2.15, O 2.15, O 2.30", "O 2.15, O 2.15, O 2.31"], "heights_over_the_clean_slab's_highest_atom_but_H_ang": [1.1, 1.13], "largest_move_of_a_slab_atom_but_H_ang": 0.2, "bader_charge_e": 2.34, "atoms'_Hirshfeld_moments_muB": [0.0, 0.0], "moment_of_the_cell_muB": 2.9, "work_function_eV": 4.32, "binding_within_the_cluster_lifted_off_and_frozen_eV": 1.54, "binding_of_that_frozen_cluster_to_the_slab_eV": 6.62, "distance_to_its_periodic_image_ang": 9.0, "atoms_from_its_middle_ang": ["Sn -1.03 -1.52 -0.01", "Sn 1.03 1.52 0.01"], "nearest_slab_atoms_ang": ["O 2.94 1.71 -0.95", "O 0.50 3.36 -0.95", "O -0.53 -3.39 -0.96", "O -2.95 -1.74 -0.95", "O -0.71 -1.04 -2.24", "O 0.67 0.99 -2.21", "Ru 1.80 2.66 -2.33", "Ru -1.84 -2.70 -2.33", "Ru 1.31 -0.93 -2.37", "Ru -1.35 0.88 -2.37"]}, "heaped": {"shape": "a line", "raised_atoms": 1, "distances_between_neighbours_ang": [2.78], "each_atom's_nearest_in_the_slab_ang": ["O 4.46", "O 2.04, O 2.04"], "heights_over_the_clean_slab's_highest_atom_but_H_ang": [4.41, 1.64], "largest_move_of_a_slab_atom_but_H_ang": 0.23, "bader_charge_e": 1.16, "atoms'_Hirshfeld_moments_muB": [-1.4, -0.3], "moment_of_the_cell_muB": 0.7, "work_function_eV": 4.3, "binding_within_the_cluster_lifted_off_and_frozen_eV": 2.85, "binding_of_that_frozen_cluster_to_the_slab_eV": 2.17, "distance_to_its_periodic_image_ang": 11.3, "atoms_from_its_middle_ang": ["Sn 0.05 0.07 1.39", "Sn -0.05 -0.07 -1.39"], "nearest_slab_atoms_ang": ["O 1.10 -0.95 -2.83", "O -1.29 0.67 -2.83", "Ru -0.09 -0.14 -4.26", "O 1.00 1.46 -4.23"]}}, "lone_adatom": {"binding_against_the_free_atom_eV": {"PBEsol": 4.06, "r²SCAN+rVV10": 4.24, "RPBE": 3.29}, "in_PBEsol": {"each_atom's_nearest_in_the_slab_ang": ["O 2.13, O 2.13, O 2.36"], "heights_over_the_clean_slab's_highest_atom_but_H_ang": [1.19], "largest_move_of_a_slab_atom_but_H_ang": 0.19, "bader_charge_e": 1.24, "atoms'_Hirshfeld_moments_muB": [0.0], "moment_of_the_cell_muB": 5.5, "work_function_eV": 4.67}}, "free_atom's_unpaired_electrons": {"PBEsol": 2.0, "r²SCAN+rVV10": 2.0, "RPBE": 2.0}, "clean_slab_in_PBEsol": {"work_function_eV": 5.39}, "notes_on_the_results": {"doubts": ["The program questioned the state or energy of the free atom in PBEsol (fractionally_occupied_shell).", "The clean slab is magnetic in PBEsol, r²SCAN+rVV10 and RPBE, which may be an artefact, and the energies there include whatever of that magnetism the metal quenches."]}, "run_times": ["relaxations with a learned potential, and not DFT, 5 runs (109 to 110 atoms): 1 to 14 s each on one shared H100.", "search for a cluster's structures on the learned potential PET-MAD-S v1.6.0, 2 runs (109 to 110 atoms): 229 to 559 s each on 8 vCPUs (Intel Xeon).", "search for a cluster's structures on the learned potential PET-OMat-S v1.0.0, 2 runs (109 to 110 atoms): 144 to 519 s each on 8 vCPUs (AMD EPYC, Intel Xeon).", "PBEsol points of a first look at a cluster, in the DFT code, 8 runs (109 to 110 atoms): 13 to 24 s each on one H100.", "PBEsol points of a first look at a cluster (first steps chosen on PET-MAD-S v1.6.0, corrected to them), in the DFT code, 4 runs (109 to 110 atoms): 23 to 30 s each on one H100.", "PBEsol points of a first look at a cluster (first steps chosen on PET-OMat-S v1.0.0, corrected to them), in the DFT code, 8 runs (109 to 110 atoms): 20 to 38 s each on one H100.", "PBEsol points that relax a cluster, in the DFT code, 3 runs (109 to 110 atoms): 19 to 59 s each on one H100.", "PBEsol points that relax a cluster, with the search for lower states (first steps chosen on PET-OMat-S v1.0.0, corrected to them), in the DFT code (110 atoms): 54 s on one H100.", "PBEsol points that relax a cluster, with the search for lower states (first steps chosen on PET-MAD-S v1.6.0, corrected to them), in the DFT code (110 atoms): 203 s on one H100.", "PBEsol points that relax a cluster, with the search for lower states, in the DFT code, 4 runs (109 to 110 atoms): 38 to 61 s each on one H100.", "r²SCAN+rVV10 points that relax a cluster, with the search for lower states (first steps chosen on PET-MAD-S v1.6.0, corrected to them), in the DFT code (110 atoms): 84 s on one H100.", "RPBE points that relax a cluster, with the search for lower states (first steps chosen on PET-MAD-S v1.6.0, corrected to them), in the DFT code (110 atoms): 84 s on one H100.", "PBEsol single points of a cluster lifted off its slab, with the search for lower states, in the DFT code, 2 runs (2 atoms): 9 to 12 s each on one H100.", "r²SCAN+rVV10 points that relax a cluster, with the search for lower states, in the DFT code, 2 runs (109 to 110 atoms): 79 to 85 s each on one H100.", "RPBE points that relax a cluster, with the search for lower states, in the DFT code, 2 runs (109 to 110 atoms): 65 to 75 s each on one H100.", "r²SCAN+rVV10 relaxation of a clean slab (108 atoms): 725 s on 16 vCPUs (AMD EPYC).", "PBEsol relaxation of a clean slab, 2 runs (108 atoms): 105 to 591 s each on 16 vCPUs (AMD EPYC).", "test of whether clusters break a slab's bonds, on the learned potential PET-MAD-S v1.6.0 (112 atoms): 137 s on 4 vCPUs (Intel Xeon).", "test of whether clusters break a slab's bonds, on the learned potential PET-OMat-S v1.0.0 (112 atoms): 153 s on 4 vCPUs (Intel Xeon).", "drawing of a cluster's random starts, 14 runs (109 to 114 atoms): 2 to 5 s each on 4 vCPUs (AMD EPYC, Intel Xeon).", "RPBE relaxation of a clean slab, 2 runs (108 atoms): 111 to 871 s each on 16 vCPUs (AMD EPYC, Intel Xeon).", "PBEsol single point of a clean slab, with the search for lower states, in the DFT code (108 atoms): 368 s on 16 vCPUs (AMD EPYC).", "PBEsol states of a free atom in the DFT code (1 atoms): 78 s on 8 vCPUs (AMD EPYC).", "r²SCAN+rVV10 single point of a clean slab, with the search for lower states, in the DFT code (108 atoms): 645 s on 16 vCPUs (AMD EPYC).", "r²SCAN+rVV10 states of a free atom in the DFT code (1 atoms): 113 s on 8 vCPUs (AMD EPYC).", "RPBE single point of a clean slab, with the search for lower states, in the DFT code (108 atoms): 355 s on 16 vCPUs (AMD EPYC).", "RPBE states of a free atom in the DFT code (1 atoms): 86 s on 8 vCPUs (AMD EPYC)."]}